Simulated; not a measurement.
{"series": "Adsorption of ethyl compounds, EtX, on Ir(111), with a quarter layer of O in fcc hollows (2×2)", "what_changes": "the head group X", "about": "These values are gathered from the members' own records, and the series may have further members that aren't given here. A pair of members is compared in the methods that have both. The methods disagree on it if two put it in opposite orders, each by more than any stated margin, and it's otherwise too close to tell if one is within that margin. Signs are counted likewise. A percentage is null where the mean size is within the margin. Agreement between methods doesn't show that they're right.", "quantities": [{"quantity": "adsorption energy, in eV", "methods_and_checks": ["Plane-wave PAW DFT, with one adsorbate in a periodic slab's cell. A learned potential proposed the poses, r²SCAN+rVV10 relaxed the best, and the other functionals took its lowest structure, which they relaxed again on metals and left as it was elsewhere, so another form may be lower in them. Each value is for the lowest structure found in which the adsorbate stays whole, counted from the clean slab and the free adsorbate, and is negative for binding. A member that reacted in every start, or in effect in its lowest structure, is missing. Reactions weren't searched for and no barrier was calculated, so a member with no remark on a lower product may be only metastable too. Members can also differ in their cell, as each one's coverage shows, and unlike surfaces in their slab's thickness and in how fully they're ended."], "members": [{"member": "C2H6", "note": "1.0 per nm²; H bonded to the surface's Ir at 2.00 Å; its class is unchecked against measurements", "r²SCAN+rVV10": -0.47, "rev-vdW-DF2": -0.36, "vdW-DF2": -0.28, "RPBE": -0.02}, {"member": "EtNH2", "note": "1.0 per nm²; N bonded to the surface's Ir at 2.14 Å, hydrogen-bonded; its class is unchecked against measurements", "r²SCAN+rVV10": -1.98, "rev-vdW-DF2": -1.77, "vdW-DF2": -1.35}, {"member": "EtOH", "note": "1.0 per nm²; O bonded to the surface's Ir at 2.21 Å, hydrogen-bonded; its class is unchecked against measurements", "r²SCAN+rVV10": -1.15, "rev-vdW-DF2": -0.94, "vdW-DF2": -0.71}, {"member": "EtSH", "note": "1.0 per nm²; S bonded to the surface's Ir at 2.32 Å; its class is unchecked against measurements", "r²SCAN+rVV10": -1.87, "rev-vdW-DF2": -1.65, "vdW-DF2": -1.14}, {"member": "EtCOOH", "note": "1.0 per nm²; O bonded to the surface's Ir at 2.11 Å, hydrogen-bonded; the search also met a lower product of a reaction, at -1.53 eV in r²SCAN+rVV10; its class is unchecked against measurements", "r²SCAN+rVV10": -1.32, "rev-vdW-DF2": -1.09, "vdW-DF2": -0.82}], "agreement": {"margin": 0.05, "all methods": {"on_each_member's_sign": {"agree": 4, "disagree": 0, "too_close_to_tell": 1}, "on_each_pair's_order": {"agree": 10, "disagree": 0}}, "rev-vdW-DF2 against r²SCAN+rVV10": {"on_each_member's_sign": {"agree": 5, "disagree": 0}, "on_each_pair's_order": {"agree": 10, "disagree": 0}, "mean_difference": 0.196, "mean_absolute_difference_as_percent_of_the_mean_size": 14.4, "mean_absolute_difference_in_changes_between_members_as_percent_of_their_mean_size": 6.7}, "vdW-DF2 against r²SCAN+rVV10": {"on_each_member's_sign": {"agree": 5, "disagree": 0}, "on_each_pair's_order": {"agree": 10, "disagree": 0}, "mean_difference": 0.498, "mean_absolute_difference_as_percent_of_the_mean_size": 36.7, "mean_absolute_difference_in_changes_between_members_as_percent_of_their_mean_size": 34.0}}}]}